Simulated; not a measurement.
{"title": "Diffusion of Cu through ZrC, as an interstitial", "series": ["Cu in conducting carbides, between the sites", "Guests in ZrC, between the sites"], "method": "Plane-wave PAW DFT in our DFT code, in a neutral periodic cell of the ideal crystal, of fixed size, at 0 K, with no zero-point energy or spin–orbit coupling. The learned potential PET-OMat-S 1.0 proposed starting structures, and gives none of the values. r²SCAN relaxed them with quicker settings: a 2×2×2 k-mesh, a smearing of 0.2 eV, coarser grids, larger cores for a host's late metals, and plane waves that fade out around 390 eV. r²SCAN's energies are single points at those structures, on a 5×5×5 mesh (interpolated from a coarser one) with that cutoff at 450 eV and a search for lower electronic and magnetic states, and are extrapolated from a smearing of 0.1 eV to none. PBEsol, RPBE and optB86b-vdW gave single points on the coarse mesh, with spin only where r²SCAN has moments and with those structures stretched to each one's own lattice, and take r²SCAN's correction for the mesh. HSE06 did likewise at r²SCAN's lattice, for r²SCAN's lowest form and highest saddle alone, though a hybrid on so coarse a mesh is unreliable in a conductor.", "search": "The potential found 6 forms and tried 40 paths between them. r²SCAN then made 11 relaxations, screened the saddles that could matter by single points, and made 1 climbing-image elastic band, from bent starts. No saddle's vibrations were calculated. The search lets the guest push out a host atom that stays near, but adds no other defect to the ideal crystal. This is diffusion through the perfect lattice, while in a real film grain boundaries are often much faster.", "definitions": "The migration barrier is the highest saddle of the lowest path found on which the guest can travel without end, over the defect's lowest form. The highest saddle over the guest's own element is the solution energy plus the barrier. The guest comes from face-centred cubic Cu. The host's formation energy takes its carbon from diamond. A relaxation volume is by how much the defect would swell a free crystal, and directions are on the conventional cell's three axes.", "known_errors": "Interstitials' barriers in compounds haven't been checked against measurements. In tests, a final mesh 1.6 times as dense moved 9 barriers by 0.01 eV on average (0.4% of their size, and 0.03 eV at most), and 21 vacancies' formation energies by 0.03 eV on average (1.4% of their size, and 0.13 eV at most). Cells of twice the size moved 14 barriers by 0.09 eV on average (3.0% of their size, and 0.39 eV at most), and 12 vacancies' formation energies by 0.07 eV on average (2.3% of their size, and 0.29 eV at most). VASP in our DFT code's place moved 7 barriers by 0.01 eV on average (0.3% of their size, and 0.02 eV at most), and 4 vacancies' formation energies by 0.01 eV on average (0.3% of their size, and 0.02 eV at most). The search can miss a lower path or form. Of 53 routes that a test searched again, twice as hard and with other potentials, 4 ended with a saddle or a resting form over 0.1 eV lower, and 2 with one that much higher, by up to 23% of the barrier. ", "host": {"name": "ZrC", "structure": "rock salt", "space_group": "Fm-3m (225)", "r²SCAN lattice constants, Å": [4.712, 4.712, 4.712], "r²SCAN bulk modulus, GPa": 230, "supercell": "128 sites, at least 13.33 Å from their images", "formation energy, eV per atom": {"r²SCAN": -1.06, "PBEsol": -0.93, "RPBE": -0.92, "optB86b-vdW": -0.99}, "r²SCAN mean Bader charges, e": {"Zr": 2.0, "C": -2.0}, "r²SCAN chemical potentials, in eV from the pure elements'": {"Zr-rich (where C vacancies cost nothing)": {"Zr": -0.98, "C": -1.14}, "C-rich": {"Zr": -2.13, "C": 0.0}}}, "values": {"migration barrier, eV": {"r²SCAN": 1.29, "PBEsol": 1.34, "RPBE": 1.22, "optB86b-vdW": 1.27, "HSE06": 1.33}, "solution energy, eV": {"r²SCAN": 4.82, "PBEsol": 4.93, "RPBE": 4.96, "optB86b-vdW": 4.99}, "highest saddle over the guest's own element, eV": {"r²SCAN": 6.11, "PBEsol": 6.26, "RPBE": 6.18, "optB86b-vdW": 6.26}, "directions": "That barrier is for travel in all three dimensions.", "agreement": "r²SCAN, PBEsol, RPBE and optB86b-vdW put the migration barrier from 1.22 to 1.34 eV, a spread of 9% of r²SCAN's value."}, "rates": {"about": "Each is log₁₀ of a rate in s⁻¹, as ν exp(−E/kT) with that functional's energy. ν is 4.2 THz, the frequency in a sine-shaped well of the limiting hop's r²SCAN height, length and mass. That leaves out the entropy and the number of equivalent hops, which can add two or more decades, and an error of 0.1 eV is 0.75 decades at 400 °C.", "one interstitial's passages over the highest saddle": {"100 °C": {"r²SCAN": -4.8, "PBEsol": -5.4, "RPBE": -3.8, "optB86b-vdW": -4.5}, "400 °C": {"r²SCAN": 2.9, "PBEsol": 2.6, "RPBE": 3.5, "optB86b-vdW": 3.1}, "800 °C": {"r²SCAN": 6.6, "PBEsol": 6.3, "RPBE": 6.9, "optB86b-vdW": 6.7}}}, "the lowest form, in r²SCAN": {"form": "The guest lies off the sites, 2.04 Å from the nearest.", "guest's nearest atoms' distances, Å": {"C": [2.06, 2.06, 2.06, 2.06], "Zr": [2.31, 2.31, 2.31, 2.31]}, "guest's Bader charge, e": 0.11, "guest's Bader volume, Å³": 8.9, "guest's moment, μB": 0.0, "relaxation volume, Å³": 15.6, "atoms around the guest (x y z from it, Å)": "C -1.19 1.19 1.19; C 1.19 -1.19 1.19; C 1.19 1.19 -1.19; C -1.19 -1.19 -1.19; Zr 1.34 1.34 1.33; Zr -1.34 -1.34 1.33; Zr -1.34 1.33 -1.34; Zr 1.33 -1.34 -1.34"}, "the highest saddle, in r²SCAN": {"on a hop in which": "the guest moves 2.35 Å", "guest's nearest atoms' distances, Å": {"C": [1.86, 1.86], "Zr": [2.17, 2.17]}, "guest's Bader charge, e": 0.0, "guest's Bader volume, Å³": 10.3, "guest's moment, μB": 0.0, "relaxation volume, Å³": 17.6, "atoms around the guest (x y z from it, Å)": "C -1.31 0.00 1.31; C 1.32 0.00 -1.32; Zr -1.53 0.00 -1.55; Zr 1.55 0.00 1.53; Zr -1.17 -2.31 1.17; Zr -1.17 2.31 1.17; Zr 1.19 2.31 -1.19; Zr 1.19 -2.31 -1.19; C 1.23 2.33 1.21; C -1.21 -2.33 -1.23; C -1.22 2.33 -1.23; C 1.23 -2.33 1.22"}, "path": {"about": "Energies here are r²SCAN's with the quicker settings, over form A, which is the lowest with the final ones. These hops can be repeated without end, and each round advances the guest by 1.67 Å along [0 1 1] on average.", "forms": {"A": {"energy, eV": 0.0, "form": "The guest lies off the sites, 2.04 Å from the nearest."}}, "hops": [{"from": "A", "to": "A", "in which": "the guest moves 2.35 Å", "top, eV": 1.27}]}, "run_times": ["r²SCAN relaxation of the perfect supercell, in our DFT code (128 atoms): 56 s on 16 vCPUs (AMD EPYC).", "r²SCAN single points at the full cutoff, on the fine mesh with a search for lower electronic states, and on the coarse mesh, in our DFT code, 3 runs (128 to 129 atoms): 455 to 783 s each on 16 vCPUs (AMD EPYC).", "single points in PBEsol, RPBE, optB86b-vdW, in our DFT code, 2 runs (128 to 129 atoms): 121 to 376 s each on 8 vCPUs (AMD EPYC).", "relaxations of a reference crystal or molecule in each functional, in our DFT code, 8 runs (1 to 8 atoms): 5 to 15 s each on 8 vCPUs (AMD EPYC).", "a search for forms and paths with the learned potential PET-OMat-S 1.0, which only proposes structures (129 atoms): 771 s on 8 vCPUs (AMD EPYC).", "a stretch of the search for the lowest path, which is many r²SCAN relaxations and elastic bands, in our DFT code (129 atoms): 1,127 s on 16 vCPUs (AMD EPYC).", "single points in HSE06, in our DFT code (129 atoms): 45 s on one H200."]}